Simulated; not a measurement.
{"series": "Adsorption of the compounds MCl4 on bare NiO(100)", "what_changes": "the central atom M", "about": "These values are gathered from the members' own records, and the series may have further members that aren't given here. A pair of members is compared in the methods that have both. The methods disagree on it if two put it in opposite orders, each by more than any stated margin, and it's otherwise too close to tell if one is within that margin. Signs are counted likewise. A percentage is null where the mean size is within the margin. Agreement between methods doesn't show that they're right.", "quantities": [{"quantity": "adsorption energy, in eV", "methods_and_checks": ["Plane-wave PAW DFT, with one adsorbate in a periodic slab's cell. A learned potential proposed the poses, r²SCAN+rVV10 relaxed the best, and the other functionals took its lowest structure, which they relaxed again on metals and left as it was elsewhere, so another form may be lower in them. Each value is for the lowest structure found in which the adsorbate stays whole, counted from the clean slab and the free adsorbate, and is negative for binding. A member that reacted in every start, or in effect in its lowest structure, is missing. Reactions weren't searched for and no barrier was calculated, so a member with no remark on a lower product may be only metastable too. Members can also differ in their cell, as each one's coverage shows, and unlike surfaces in their slab's thickness and in how fully they're ended."], "members": [{"member": "SiCl4", "note": "0.7 per nm²; Si bonded to the surface's O at 1.65 Å; its class is unchecked against measurements", "r²SCAN+rVV10": -1.87, "rev-vdW-DF2": -1.63, "RPBE-D3": -1.36, "HSE06-D3": -1.96}, {"member": "TiCl4", "note": "0.7 per nm²; Ti bonded to the surface's O at 1.79 Å; its class is unchecked against measurements", "r²SCAN+rVV10": -2.83, "rev-vdW-DF2": -2.61, "RPBE-D3": -2.31, "HSE06-D3": -2.81}, {"member": "ZrCl4", "note": "0.7 per nm²; Zr bonded to the surface's O at 1.93 Å; its class is unchecked against measurements", "r²SCAN+rVV10": -2.94, "rev-vdW-DF2": -2.68, "RPBE-D3": -2.34, "HSE06-D3": -2.94}, {"member": "HfCl4", "note": "0.7 per nm²; Hf bonded to the surface's O at 1.92 Å; its class is unchecked against measurements", "r²SCAN+rVV10": -2.96, "rev-vdW-DF2": -2.65, "RPBE-D3": -2.3, "HSE06-D3": -2.94}], "agreement": {"margin": 0.05, "all methods": {"on_each_member's_sign": {"agree": 4, "disagree": 0}, "on_each_pair's_order": {"agree": 3, "disagree": 0, "too_close_to_tell": 3}}, "rev-vdW-DF2 against r²SCAN+rVV10": {"on_each_member's_sign": {"agree": 4, "disagree": 0}, "on_each_pair's_order": {"agree": 4, "disagree": 0, "too_close_to_tell": 2}, "mean_difference": 0.258, "mean_absolute_difference_as_percent_of_the_mean_size": 9.7, "mean_absolute_difference_in_changes_between_members_as_percent_of_their_mean_size": 8.6}, "RPBE-D3 against r²SCAN+rVV10": {"on_each_member's_sign": {"agree": 4, "disagree": 0}, "on_each_pair's_order": {"agree": 3, "disagree": 0, "too_close_to_tell": 3}, "mean_difference": 0.573, "mean_absolute_difference_as_percent_of_the_mean_size": 21.6, "mean_absolute_difference_in_changes_between_members_as_percent_of_their_mean_size": 15.7}, "HSE06-D3 against r²SCAN+rVV10": {"on_each_member's_sign": {"agree": 4, "disagree": 0}, "on_each_pair's_order": {"agree": 5, "disagree": 0, "too_close_to_tell": 1}, "mean_difference": -0.0125, "mean_absolute_difference_as_percent_of_the_mean_size": 1.2, "mean_absolute_difference_in_changes_between_members_as_percent_of_their_mean_size": 10.4}}}]}